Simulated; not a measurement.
{"property": "local vibrational modes of a defect", "host": "polar orthorhombic HfO₂", "formula": "HfO2", "defect": "C on a site of O paired with Sr on a site of Hf", "symbol": "C_O–Sr_Hf", "charge": "-1", "space_group_of_the_host": "Pca2_1", "series": ["Local modes of C on a site of O paired with another defect, in polar orthorhombic HfO₂", "Local modes of C_O–Sr_Hf in polar orthorhombic HfO₂, by charge", "Local modes of C_O–Sr_Hf(-1) across hosts"], "method": "Every value is calculated by DFT, and not measured, in the plane-wave PAW program VASP 6.6.1, and is in the meta-GGA r²SCAN unless it's under another method's name. The cell has 96 sites, on the lattice of r²SCAN in our DFT code, with one mean-value k-point, a cutoff of 500 eV and the PAW files C_GW_new, Hf_sv_GW, O_GW_new and Sr_sv_GW. Its charge has a uniform background, and its forces no correction for that. Each run began with a rough one in PBEsol, from neutral atoms, whose mismatch in charge can set off a BRMIX warning there. The form and spin that it starts from were the lowest at this charge in HSE06, in a search of many sites, shapes and spins in our DFT code, on an earlier build, in which this charge is stable for some Fermi levels. That leaves out states whose carrier spreads into the host's bands. Such a search misses a lower form in about 4% of cases. r²SCAN relaxed that start, and moved the light atom (C#1) by ±0.02 Å along three axes. The other force constants began as the perfect supercell's in r²SCAN, with guessed springs for new bonds. Those that a local mode needs were then calculated, by further moves along it, until at least 95% of it lay along calculated moves. That analysis is by our own code. To compare methods, the screened hybrid HSE06 and the GGAs PBEsol and RPBE were each set to relax the defect in that cell, and to move it there along the highest of those modes, up to three (only the highest of a degenerate set), allowing for a small change in their shape. All keep that one lattice. Each method's own would change its values. There is no dispersion term, spin–orbit coupling, temperature or zero-point expansion of the lattice.", "lab_check": "For modes of heavier atoms, r²SCAN passed a check against 45 measured lines in semiconductors, with none in an oxide. It found no mode for one. Its harmonic values of the rest were 2.0% off on average and 9% at worst, and its changes between defects in one host were 8% off, with the right sign in 269 of the 270 that were over 3%. HSE06 was about 2% off, and PBEsol and RPBE 3 to 4% too low. Over both H and heavier atoms, 45 isotope shifts were 4.6% off. Most of the measured lines were read in abstracts, reviews and tables, and no mode in a gap of the host's bands was among them.", "known_error": "In 95 defects in oxides, nitrides and other crystals with wide gaps, a cell of about twice this size changed local modes by 0.5% on average and 2.6% at most, but for one that relaxed otherwise. A 2×2×2 k-mesh changed those of about 120 defects by 0.2% on average and 3% at most. Harder PAW files at 950 eV changed 115 defects' modes by 0.5% on average and 7% at most. Moving every atom changed three defects' by at most 0.2%. A mode near a band's edge can count as local in one cell and not in another, and one can be missed if it's weakly localised, above all in a gap, or if it lies mostly on a displaced neighbour. Under 1,000 cm⁻¹ HSE06's values, which come from its forces, are now and then rough. ", "definitions": "A local mode here lies outside the perfect crystal's phonon bands (over 1% above their top, or in a gap and 2.5% clear of them), and has at least 30% of its kinetic energy on the light atoms and their neighbours. The defect's other atoms may have modes of their own, which are given apart, and only where they were calculated and lie over 2% above the bands. The point group is that of the atoms within about 3 Å of the defect, to 0.05 Å. Modes that it makes degenerate are given as one, at their mean, since the cell's shape and its k-points can split them, and can lower the point group too. Wavenumbers are harmonic unless they're called anharmonic, and are for each element's commonest isotope. Whether a mode shows in infrared absorption or Raman scattering isn't calculated. A light atom's force constants and own wavenumbers are with every other atom held, along its three principal axes, and aren't lines of a spectrum. Its quartiles are those of the wavenumbers among which its kinetic energy along that axis is shared once all atoms move. Inside the host's bands these are rough, since they rest mostly on the perfect crystal's force constants, and are no sharp lines. A small v is a vacancy.", "notes": ["RPBE has no values, as by our test it relaxed to another structure, or put the unpaired electrons elsewhere."], "structure_in_r²SCAN": {"shape": "One C lies 0.90 Å from a 3-fold site of O, with 1 O at 1.47 Å, 3 Hf at 2.15 to 2.82 Å and 1 Sr at 2.59 Å. One Sr lies 0.32 Å from a 7-fold site of Hf, with 7 O at 2.35 to 3.06 Å and 1 C at 2.59 Å. Those two atoms are 2.59 Å apart. Of the host's other atoms, these have drawn together: Hf–O from 3.25 to 2.44 Å.", "point_group": "C1", "atoms_Å": {"C#1": "0.000 0.000 0.000", "O#2": "-0.319 1.355 -0.468", "Hf#3": "0.892 0.163 -1.952", "Hf#4": "-1.847 -0.058 1.119", "Sr#5": "0.980 -2.286 0.741", "Hf#6": "1.153 2.443 0.807", "O#7": "1.740 -1.474 2.902", "O#8": "-2.278 -1.685 0.055"}, "largest_force_left_eV/Å": 0.005}, "electrons_in_r²SCAN": {"net_spin_μB": 1, "moments_in_the_atoms'_spheres_μB": {"C#1": 0.42, "O#2": 0.06}, "least_gap_within_one_spin_at_the_k_point_eV": 2.11, "energies_of_other_net_spins_above_it_unrelaxed_eV": {"3 μB": 3.64}}, "top_of_the_host's_phonon_bands_in_r²SCAN": "786 cm⁻¹, from the force constants of a perfect cell of 144 sites. Those lack the long-range field of the longest longitudinal optical waves, which may lie higher, or in a gap. Without that field a gap among the optical bands can also close, and a mode in it then isn't listed.", "local_modes": [{"r²SCAN_wavenumber_cm⁻¹": 892, "degeneracy": 1, "lies": "13% above the host's phonon bands", "motion": "It mainly stretches O#2–C#1.", "shares_of_its_kinetic_energy": {"C#1": 0.65, "O#2": 0.32}, "moves_for_a_longest_of_1": {"C#1": "-0.16 -0.75 0.64", "O#2": "-0.17 0.55 -0.20"}, "changes_of_bonds_with_those_moves": {"C#1–O#2": 1.47, "C#1–Hf#3": 0.72, "C#1–Hf#4": -0.5, "C#1–Sr#5": -0.8, "C#1–Hf#6": 0.54}, "isotopes_in_r²SCAN": [{"change": "¹³C in place of ¹²C at C#1", "wavenumber_cm⁻¹": 870, "shift_cm⁻¹": -22.0}, {"change": "¹⁸O in place of ¹⁶O at O#2", "wavenumber_cm⁻¹": 877, "shift_cm⁻¹": -14.9}], "by_method_cm⁻¹": {"r²SCAN": 892, "HSE06": 941, "PBEsol": 907}, "methods'_range_as_%_of_their_mean": 5.4}, {"r²SCAN_wavenumber_cm⁻¹": 800, "degeneracy": 1, "lies": "2% above the host's phonon bands, but so near them that the longest longitudinal optical waves, which the cell lacks, may reach it", "motion": "C#1 moves to and fro between Hf#3 and Hf#4, lengthening one distance as it shortens the other: an asymmetric stretch.", "shares_of_its_kinetic_energy": {"C#1": 0.52, "O#8": 0.09, "O#2": 0.09, "O#7": 0.06}, "moves_for_a_longest_of_1": {"C#1": "0.73 -0.33 -0.60", "O#2": "-0.10 0.30 -0.15", "O#7": "0.20 -0.22 -0.01", "O#8": "-0.06 -0.29 -0.21"}, "changes_of_bonds_with_those_moves": {"C#1–O#2": 0.62, "C#1–Hf#3": -0.85, "C#1–Hf#4": 0.95, "C#1–Sr#5": -0.41, "C#1–Hf#6": 0.15}, "isotopes_in_r²SCAN": [{"change": "¹³C in place of ¹²C at C#1", "no_value": "It then mixes with other modes, or no longer counts as local."}], "by_method_cm⁻¹": {"r²SCAN": 800, "HSE06": 808, "PBEsol": 778}, "methods'_range_as_%_of_their_mean": 3.8}], "light_atoms_in_r²SCAN": [{"atom": "C#1", "neighbours_Å": {"O#2": 1.469, "Hf#3": 2.153, "Hf#4": 2.16, "Sr#5": 2.595, "Hf#6": 2.819}, "principal_axes": [{"axis": "-0.52 -0.34 0.78", "force_constant_eV/Å²": 28.7, "own_wavenumber_cm⁻¹": 806, "quartiles_cm⁻¹": [780, 800, 890]}, {"axis": "-0.48 0.87 0.06", "force_constant_eV/Å²": 19.1, "own_wavenumber_cm⁻¹": 659, "quartiles_cm⁻¹": [340, 780, 800]}, {"axis": "0.70 0.35 0.62", "force_constant_eV/Å²": 7.25, "own_wavenumber_cm⁻¹": 405, "quartiles_cm⁻¹": [310, 410, 470]}]}], "bonds_by_method_Å": {"C#1–O#2": {"r²SCAN": 1.469, "HSE06": 1.451, "PBEsol": 1.452}}, "host_crystal": {"primitive_cell_Å": ["0.0000 5.0301 0.0000", "0.0000 0.0000 5.0588", "5.2461 0.0000 0.0000"], "supercell_matrices": {"96 sites": [[0, 0, 2], [1, 2, 0], [-2, 0, 1]]}}, "run_times": ["r²SCAN relaxation, force constants and local modes, in VASP, in the small cell (96 atoms): 4,175 s on 32 vCPUs (Intel Xeon).", "HSE06 relaxation and displacements, in VASP, in the small cell (96 atoms): 14,974 s on 32 vCPUs (AMD EPYC).", "PBEsol relaxation and displacements, in VASP, in the small cell (96 atoms): 1,697 s on 32 vCPUs (AMD EPYC).", "RPBE relaxation and displacements, in VASP, in the small cell (96 atoms): 2,808 s on 32 vCPUs (AMD EPYC).", "r²SCAN single point at another spin, in VASP, in the small cell (96 atoms): 222 s on 32 vCPUs (AMD EPYC)."]}